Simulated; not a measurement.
{"material": "R-3m CuAlO₂(01-12) on Pbam PbZrO₃(001)", "family": "junctions of semiconductors and insulators", "design": {"substrate": "PbZrO3", "film": "CuAlO2", "fit": 1}, "method": "One abrupt interface between two stoichiometric slabs in vacuum, at 0 K, with the film strained to the substrate. Indices are on the axes of each space group's standard setting. Each crystal was relaxed beforehand in r²SCAN+rVV10 in VASP. The learned potential PET-MAD ranked its faces and endings, and with D3 chose the arrangement, and but for magnetic metals and some other magnets set the film's thinning and inner displacements and each slab's far face, which DFT holds as they are. r²SCAN+rVV10 in our DFT code (PAW, 480 eV, dipole correction) relaxed up to 6 Å on each side of the interface, and the same atoms of each slab alone, for up to three pairs of endings. The values are those of the pair with the highest work of separation less the cost of its two cuts, which is the potential's less what the bare slabs gain in DFT. Band edges are those of the unstrained bulk crystals in HSE06, plus any spin–orbit shift from r²SCAN in VASP, lined up by the atoms' potentials in each slab's middle, and followed to the interface along any field there.", "check_against_measurements": {"summary": "The valence offsets were compared with published measurements on 103 pairs, whatever face was measured, and the conduction offsets on 40, many of them derived from measured gaps. They were 0.91 and 0.93 eV off (root mean square). Half of the valence offsets were within 0.38 eV, but 19 missed by over 1 eV, and the worst by 3.9 eV. Sorted afterwards, those with a face that is said to be made neutral by a partly filled plane, or with a warning of a field, did no better than predicting no change, and those with a gap of over 6 eV were about 1.2 eV off. The work and the dipole are unchecked. About a fifth of the library was added after this comparison: most of its magnets, ordered alloys and semimetals, every crystal of over 24 atoms, and those with Pr, Nd or a noble gas.", "properties": {"valence offset": {"bar": "missed, with a mean error in a change of 0.92 eV, against a bar of 0.35 and 1.76 for predicting no change", "least_change_taken_as_resolved": "0.95 eV"}, "conduction offset": {"bar": "missed, with a mean error in a change of 0.70 eV, against a bar of 0.35 and 1.42 for predicting no change", "least_change_taken_as_resolved": "0.95 eV"}}}, "known_limit": "Our DFT code often warns that a k-mesh, which is shifted off Γ, lacks the crystal's symmetry. For 107 bulk crystals with that warning, the HSE06 gaps were within 0.1 eV of VASP's. Its effect on the slabs is untested.", "warnings": ["Only those faces of PbZrO₃ that have small cells were tried, so it may have one of lower energy.", "Nothing tests how far the two crystals would react in time, or whether this interface could be grown. Other faces, endings or oxygen contents can give very different values."], "substrate": {"formula": "PbZrO3", "space_group": "Pbam", "lattice_lengths_A": [5.88, 11.804, 8.193], "face": "(001)", "cells_in_the_ending": 1, "outer_planes_before_relaxing": "O₄, Zr₄O₄ at 0.5 Å, Pb₄O₄ at 2.4 Å", "on_the_relaxed_bare_face": "each element's outermost atom lies at a depth of 0.0 Å for O, 0.4 Å for Zr and 2.2 Å for Pb", "hse06_gap_eV": 3.53, "r2scan_rvv10_gap_without_spin_orbit_coupling_eV": 3.12, "spin_orbit_coupling_included": true, "bare_ionisation_energy_eV": 5.81, "bare_electron_affinity_eV": 2.28}, "film": {"formula": "CuAlO2", "space_group": "R-3m", "lattice_lengths_A": [2.834, 2.834, 16.945], "face": "(01-12)", "cells_in_the_ending": 1, "outer_planes_before_relaxing": "O, CuAl at 0.5 Å, O at 1.0 Å, O at 2.4 Å", "on_the_relaxed_bare_face": "each element's outermost atom lies at a depth of 0.0 Å for O, 0.5 Å for Cu and 0.5 Å for Al", "note": "The lattice lengths are the unstrained crystal's, and the bare levels the strained film's.", "hse06_gap_eV": 3.5, "r2scan_rvv10_gap_without_spin_orbit_coupling_eV": 2.24, "spin_orbit_coupling_included": true, "bare_ionisation_energy_eV": 5.83, "bare_electron_affinity_eV": 2.33}, "fit": "4 cells of CuAlO₂(01-12) on 1 of PbZrO₃(001), with [2-1-10] along [100], in 69.4 Å² and 248 atoms; the film is strained by +3.7% and +0.4% in the plane and −1.1% along its normal", "values": {"valence_offset_eV": 1.47, "conduction_offset_eV": 1.44, "work_of_separation_J_per_m2": 1.88, "shortest_distance_across_A": 1.92, "interface_dipole_eV": 1.48, "alignment": "staggered (type II), with the lower conduction edge in PbZrO₃ and the higher valence edge in CuAlO₂"}, "standard_errors": {"valence_offset_eV": 0.01, "conduction_offset_eV": 0.01, "interface_dipole_eV": 0.03}, "definitions": {"valence_offset_eV": "The film's valence edge less the substrate's.", "conduction_offset_eV": "The film's conduction edge less the substrate's.", "work_of_separation_J_per_m2": "The energy to part the interface into two relaxed slabs, with the film still strained.", "shortest_distance_across_A": "The shortest distance between an atom of the substrate and one of the film.", "interface_dipole_eV": "How far joining raises the film's levels against the substrate's, from where a common vacuum level puts them.", "standard_errors": "Rough allowances for tied endings, a field in a slab, charge in r²SCAN's bands or a semimetal's gap on the k-mesh. They aren't statistical, and leave out the method's own error."}, "search": ["the learned potential PET-MAD, with D3's dispersion, relaxed 30 placings of 3 pairs of endings, and has a work of separation of 1.91 J/m² for this one", "PbZrO₃ ends, before relaxing and in one cell of its face, in O₄, Zr₄O₄ at 0.5 Å, Pb₄O₄ at 2.4 Å", "CuAlO₂ ends, before relaxing and in one cell of its face, in O, CuAl at 0.5 Å, O at 1.0 Å, O at 2.4 Å"], "other_endings": ["in the same DFT with PbZrO₃ ending in Zr₄O₄, O₄ at 0.5 Å, Pb₄O₄ at 2.3 Å, which ranks 0.01 J/m² behind: valence offset +1.49 eV, conduction offset +1.45 eV, dipole +1.54 eV and work of separation 1.88 J/m², with a bare ionisation energy of 5.78 eV for PbZrO₃ and Al–O nearest across (its joined cell's furthest atom, of O, moved 0.31 Å)", "in the same DFT with PbZrO₃ ending in Pb₄O₄, Zr₄O₄ at 1.9 Å, O₄ at 2.3 Å, which ranks 1.10 J/m² behind: valence offset +1.16 eV, conduction offset +1.13 eV, dipole +1.62 eV and work of separation 0.79 J/m², with a bare ionisation energy of 5.37 eV for PbZrO₃ and Al–O nearest across (its joined cell's furthest atom, of Pb, moved 0.44 Å)", "another pair of endings ties with the first, in this ranking or in the potential's alone, so its values could have come first"], "bonding": "shortest distance across 1.92 Å (Al–O, the film's atom first); contacts within 1.17 times their covalent radii and 0.7 Å of both atoms' shortest: Al–O 5.8 per nm² at 1.92–1.94 Å, O–Zr 2.9 per nm² at 2.09 Å, Cu–Zr 2.9 per nm² at 2.87 Å", "structure": {"cell_A": [[5.88, 0.0, 0.0], [0.0, 11.804, 0.0], [0.0, 0.0, 56.0]], "symbols": "Pb Pb Pb Pb O O O O O O O O Zr Zr Zr Zr O O O O Pb Pb Pb Pb O O O O O O O O Zr Zr Zr Zr O O O O Pb Pb Pb Pb O O O O O O O O Zr Zr Zr Zr O O O O Pb Pb Pb Pb O O O O O O O O Zr Zr Zr Zr O O O O Pb Pb Pb Pb O O O O O O O O Zr Zr Zr Zr O O O O Pb Pb Pb Pb O O O O O O O O Zr Zr Zr Zr O O O O O Cu Al O O Cu Al O O Cu Al O O Cu Al O O Cu Al O O Cu Al O O Cu Al O O Cu Al O O Cu Al O O Cu Al O O Cu Al O O Cu Al O O Cu Al O O Cu Al O O Cu Al O O Cu Al O O Cu Al O O Cu Al O O Cu Al O O Cu Al O O Cu Al O O Cu Al O O Cu Al O O Cu Al O O Cu Al O O Cu Al O O Cu Al O O Cu Al O O Cu Al O O Cu Al O O Cu Al O O Cu Al O", "substrate_atoms": 120, "positions_from_the_learned_potential_A": [[0.82, 1.59, 7.04], [4.79, 10.03, 7.37], [3.76, 4.32, 7.03], [1.85, 7.67, 7.38], [1.24, 9.85, 7.34], [4.61, 2.26, 7.5], [4.18, 7.85, 7.34], [1.67, 3.64, 7.5], [0.28, 0.32, 8.93], [3.23, 5.58, 8.93], [0.26, 6.09, 9.17], [3.19, 11.62, 9.17], [4.49, 7.27, 9.3], [1.43, 4.41, 9.44], [4.36, 1.49, 9.44], [1.54, 10.44, 9.3], [5.47, 9.19, 9.44], [0.03, 3.01, 9.94], [2.97, 2.89, 9.94], [2.53, 8.52, 9.44], [1.24, 1.54, 11.43], [4.63, 10.25, 11.44], [4.18, 4.36, 11.43], [1.69, 7.46, 11.44], [1.18, 10.56, 11.37], [4.71, 1.02, 11.45], [4.12, 7.15, 11.37], [1.77, 4.88, 11.45], [0.18, 2.82, 13.21], [5.7, 8.99, 13.21], [2.76, 8.72, 13.21], [3.12, 3.09, 13.21], [1.42, 4.43, 13.47], [4.46, 7.37, 13.47], [1.52, 10.34, 13.47], [4.36, 1.47, 13.47], [0.0, 5.9, 13.66], [2.94, 0.0, 13.66], [0.0, 0.0, 13.86], [2.94, 5.9, 13.86], [1.19, 1.45, 15.52], [4.69, 10.35, 15.52], [4.13, 4.45, 15.52], [1.75, 7.35, 15.52], [1.32, 9.95, 15.52], [4.56, 1.86, 15.52], [4.26, 7.76, 15.52], [1.62, 4.04, 15.52], [0.0, 0.0, 17.18], [2.94, 5.9, 17.18], [0.0, 5.9, 17.38], [2.94, 0.0, 17.38], [4.46, 7.37, 17.57], [1.42, 4.43, 17.57], [4.36, 1.47, 17.57], [1.52, 10.34, 17.57], [5.7, 8.99, 17.83], [0.18, 2.82, 17.83], [3.12, 3.09, 17.83], [2.76, 8.72, 17.83], [1.23, 1.52, 19.62], [4.65, 10.28, 19.62], [4.17, 4.38, 19.62], [1.71, 7.42, 19.62], [1.18, 10.69, 19.62], [4.7, 1.11, 19.62], [4.12, 7.01, 19.62], [1.76, 4.79, 19.62], [0.18, 2.82, 21.4], [5.7, 8.99, 21.4], [2.76, 8.72, 21.4], [3.12, 3.09, 21.4], [1.42, 4.43, 21.67], [4.46, 7.37, 21.67], [1.52, 10.34, 21.67], [4.36, 1.47, 21.67], [0.0, 5.9, 21.85], [2.94, 0.0, 21.85], [0.0, 0.0, 22.06], [2.94, 5.9, 22.06], [1.19, 1.45, 23.71], [4.69, 10.35, 23.71], [4.13, 4.45, 23.71], [1.75, 7.35, 23.71], [1.32, 9.95, 23.71], [4.56, 1.86, 23.71], [4.26, 7.76, 23.71], [1.62, 4.04, 23.71], [0.0, 0.0, 25.37], [2.94, 5.9, 25.37], [5.88, 5.9, 25.51], [2.94, 11.8, 25.51], [4.46, 7.35, 25.74], [1.41, 4.45, 25.75], [4.36, 1.45, 25.74], [1.53, 10.35, 25.75], [5.77, 8.93, 26.09], [0.12, 2.86, 26.09], [3.06, 3.02, 26.09], [2.83, 8.76, 26.09], [1.34, 1.59, 27.82], [4.57, 10.14, 27.84], [4.24, 4.24, 27.84], [1.6, 7.49, 27.82], [1.27, 10.8, 27.78], [4.54, 1.06, 27.84], [4.28, 6.96, 27.85], [1.68, 4.9, 27.78], [0.04, 2.93, 29.4], [5.86, 8.86, 29.41], [2.9, 8.83, 29.4], [2.97, 2.96, 29.41], [1.44, 4.39, 29.73], [4.42, 7.3, 29.79], [1.49, 10.3, 29.73], [4.4, 1.4, 29.79], [0.02, 5.93, 30.29], [2.93, 0.03, 30.29], [0.01, 0.04, 30.31], [2.94, 5.94, 30.31], [2.95, 5.81, 48.97], [2.95, 7.6, 48.49], [1.48, 4.85, 48.42], [2.94, 3.54, 48.08], [1.48, 5.07, 46.6], [1.48, 6.87, 46.14], [2.94, 3.9, 46.18], [1.47, 2.76, 45.68], [2.95, 4.34, 44.34], [2.95, 6.14, 43.84], [1.48, 3.19, 43.84], [2.95, 7.94, 43.33], [1.48, 3.66, 42.02], [1.48, 5.45, 41.51], [2.95, 8.41, 41.51], [1.48, 7.25, 41.0], [2.95, 2.97, 39.69], [2.95, 4.77, 39.17], [1.48, 7.72, 39.17], [2.95, 6.56, 38.66], [1.48, 8.19, 37.35], [1.48, 4.08, 36.84], [2.95, 7.03, 36.84], [1.48, 5.88, 36.35], [2.95, 7.47, 35.01], [2.95, 3.36, 34.55], [1.48, 6.28, 34.5], [2.96, 5.16, 34.06], [1.48, 6.65, 32.66], [1.47, 8.45, 32.35], [2.98, 5.47, 32.15], [1.49, 4.32, 31.83], [2.95, 11.71, 48.97], [2.95, 1.7, 48.49], [1.48, 10.75, 48.42], [2.94, 9.44, 48.08], [1.48, 10.97, 46.6], [1.48, 0.97, 46.14], [2.94, 9.8, 46.18], [1.47, 8.66, 45.68], [2.95, 10.24, 44.34], [2.95, 0.24, 43.84], [1.48, 9.09, 43.84], [2.95, 2.03, 43.33], [1.48, 9.56, 42.02], [1.48, 11.36, 41.51], [2.95, 2.5, 41.51], [1.48, 1.35, 41.0], [2.95, 8.88, 39.69], [2.95, 10.67, 39.17], [1.48, 1.82, 39.17], [2.95, 0.66, 38.66], [1.48, 2.29, 37.35], [1.48, 9.99, 36.84], [2.95, 1.13, 36.84], [1.47, 11.78, 36.35], [2.95, 1.56, 35.01], [2.94, 9.27, 34.55], [1.47, 0.38, 34.5], [2.94, 11.06, 34.06], [1.47, 0.75, 32.66], [1.48, 2.55, 32.35], [2.96, 11.38, 32.16], [1.46, 10.22, 31.83], [0.01, 5.81, 48.97], [0.01, 7.6, 48.49], [4.42, 4.85, 48.42], [0.0, 3.54, 48.08], [4.42, 5.07, 46.6], [4.42, 6.87, 46.14], [0.0, 3.9, 46.18], [4.41, 2.76, 45.68], [0.01, 4.34, 44.34], [0.01, 6.14, 43.84], [4.42, 3.19, 43.84], [0.0, 7.94, 43.33], [4.42, 3.66, 42.02], [4.42, 5.45, 41.51], [0.01, 8.41, 41.51], [4.42, 7.25, 41.0], [0.01, 2.97, 39.69], [0.01, 4.77, 39.17], [4.42, 7.72, 39.17], [0.0, 6.56, 38.66], [4.42, 8.19, 37.35], [4.42, 4.08, 36.84], [0.01, 7.03, 36.84], [4.42, 5.88, 36.36], [0.0, 7.47, 35.01], [0.01, 3.36, 34.55], [4.42, 6.29, 34.51], [0.01, 5.16, 34.06], [4.42, 6.72, 32.61], [4.41, 8.54, 32.39], [5.87, 5.47, 32.16], [4.43, 4.35, 31.92], [0.01, 11.71, 48.97], [0.01, 1.7, 48.49], [4.42, 10.75, 48.42], [0.0, 9.44, 48.08], [4.42, 10.97, 46.6], [4.42, 0.97, 46.14], [0.0, 9.8, 46.18], [4.41, 8.66, 45.68], [0.01, 10.24, 44.34], [0.01, 0.24, 43.84], [4.42, 9.09, 43.84], [0.0, 2.03, 43.33], [4.42, 9.56, 42.02], [4.42, 11.36, 41.51], [0.01, 2.5, 41.51], [4.42, 1.35, 41.0], [0.01, 8.88, 39.69], [0.01, 10.67, 39.17], [4.42, 1.82, 39.17], [0.0, 0.66, 38.66], [4.42, 2.29, 37.35], [4.42, 9.99, 36.84], [0.01, 1.13, 36.84], [4.41, 11.78, 36.36], [5.88, 1.56, 35.01], [0.01, 9.27, 34.55], [4.41, 0.38, 34.51], [5.88, 11.06, 34.06], [4.41, 0.82, 32.61], [4.42, 2.64, 32.39], [5.85, 11.37, 32.15], [4.4, 10.26, 31.92]], "relaxed_positions_A": [[0.82, 1.59, 7.04], [4.79, 10.03, 7.37], [3.76, 4.32, 7.03], [1.85, 7.67, 7.38], [1.24, 9.85, 7.34], [4.61, 2.26, 7.5], [4.18, 7.85, 7.34], [1.67, 3.64, 7.5], [0.28, 0.32, 8.93], [3.23, 5.58, 8.93], [0.26, 6.09, 9.17], [3.19, 11.62, 9.17], [4.49, 7.27, 9.3], [1.43, 4.41, 9.44], [4.36, 1.49, 9.44], [1.54, 10.44, 9.3], [5.47, 9.19, 9.44], [0.03, 3.01, 9.94], [2.97, 2.89, 9.94], [2.53, 8.52, 9.44], [1.24, 1.54, 11.43], [4.63, 10.25, 11.44], [4.18, 4.36, 11.43], [1.69, 7.46, 11.44], [1.18, 10.56, 11.37], [4.71, 1.02, 11.45], [4.12, 7.15, 11.37], [1.77, 4.88, 11.45], [0.18, 2.82, 13.21], [5.7, 8.99, 13.21], [2.76, 8.72, 13.21], [3.12, 3.09, 13.21], [1.42, 4.43, 13.47], [4.46, 7.37, 13.47], [1.52, 10.34, 13.47], [4.36, 1.47, 13.47], [0.0, 5.9, 13.66], [2.94, 0.0, 13.66], [0.0, 0.0, 13.86], [2.94, 5.9, 13.86], [1.19, 1.45, 15.52], [4.69, 10.35, 15.52], [4.13, 4.45, 15.52], [1.75, 7.35, 15.52], [1.32, 9.95, 15.52], [4.56, 1.86, 15.52], [4.26, 7.76, 15.52], [1.62, 4.04, 15.52], [0.0, 0.0, 17.18], [2.94, 5.9, 17.18], [0.0, 5.9, 17.38], [2.94, 0.0, 17.38], [4.46, 7.37, 17.57], [1.42, 4.43, 17.57], [4.36, 1.47, 17.57], [1.52, 10.34, 17.57], [5.7, 8.99, 17.83], [0.18, 2.82, 17.83], [3.12, 3.09, 17.83], [2.76, 8.72, 17.83], [1.23, 1.52, 19.62], [4.65, 10.28, 19.62], [4.17, 4.38, 19.62], [1.71, 7.42, 19.62], [1.18, 10.69, 19.62], [4.7, 1.11, 19.62], [4.12, 7.01, 19.62], [1.76, 4.79, 19.62], [0.18, 2.82, 21.4], [5.7, 8.99, 21.4], [2.76, 8.72, 21.4], [3.12, 3.09, 21.4], [1.42, 4.43, 21.67], [4.46, 7.37, 21.67], [1.52, 10.34, 21.67], [4.36, 1.47, 21.67], [0.0, 5.9, 21.85], [2.94, 0.0, 21.85], [0.0, 0.0, 22.06], [2.94, 5.9, 22.06], [1.19, 1.45, 23.71], [4.69, 10.35, 23.71], [4.13, 4.45, 23.71], [1.75, 7.35, 23.71], [1.32, 9.95, 23.71], [4.56, 1.86, 23.71], [4.26, 7.76, 23.71], [1.62, 4.04, 23.71], [0.0, 0.0, 25.37], [2.94, 5.9, 25.37], [5.88, 5.9, 25.49], [2.94, 11.8, 25.49], [4.46, 7.35, 25.76], [1.41, 4.44, 25.75], [4.36, 1.44, 25.76], [1.53, 10.34, 25.76], [5.76, 8.94, 26.07], [0.12, 2.85, 26.08], [3.06, 3.03, 26.07], [2.82, 8.75, 26.08], [1.34, 1.57, 27.83], [4.56, 10.15, 27.84], [4.25, 4.25, 27.84], [1.6, 7.47, 27.84], [1.28, 10.8, 27.78], [4.54, 1.06, 27.84], [4.28, 6.97, 27.84], [1.67, 4.9, 27.78], [0.03, 2.93, 29.39], [5.86, 8.87, 29.4], [2.91, 8.84, 29.39], [2.97, 2.96, 29.4], [1.44, 4.38, 29.74], [4.42, 7.31, 29.8], [1.49, 10.28, 29.74], [4.4, 1.41, 29.8], [0.02, 5.94, 30.27], [2.92, 0.04, 30.27], [0.01, 0.05, 30.29], [2.94, 5.95, 30.29], [2.94, 5.8, 48.96], [2.94, 7.59, 48.48], [1.47, 4.84, 48.42], [2.94, 3.52, 48.08], [1.47, 5.06, 46.59], [1.47, 6.86, 46.13], [2.94, 3.89, 46.17], [1.47, 2.75, 45.68], [2.94, 4.33, 44.33], [2.94, 6.13, 43.83], [1.47, 3.18, 43.83], [2.94, 7.92, 43.32], [1.48, 3.65, 42.01], [1.47, 5.44, 41.5], [2.94, 8.39, 41.5], [1.47, 7.24, 40.99], [2.95, 2.96, 39.68], [2.94, 4.76, 39.17], [1.47, 7.71, 39.17], [2.94, 6.55, 38.66], [1.48, 8.18, 37.35], [1.47, 4.07, 36.83], [2.94, 7.02, 36.84], [1.48, 5.87, 36.34], [2.95, 7.47, 35.0], [2.95, 3.37, 34.55], [1.48, 6.29, 34.5], [2.96, 5.16, 34.04], [1.48, 6.66, 32.65], [1.47, 8.47, 32.34], [2.98, 5.49, 32.15], [1.49, 4.33, 31.83], [2.94, 11.7, 48.96], [2.94, 1.69, 48.48], [1.47, 10.74, 48.42], [2.94, 9.43, 48.08], [1.47, 10.96, 46.59], [1.47, 0.95, 46.13], [2.94, 9.79, 46.17], [1.47, 8.65, 45.68], [2.94, 10.23, 44.33], [2.94, 0.23, 43.83], [1.47, 9.08, 43.83], [2.94, 2.02, 43.32], [1.48, 9.55, 42.01], [1.47, 11.35, 41.5], [2.94, 2.49, 41.5], [1.47, 1.34, 40.99], [2.95, 8.87, 39.68], [2.94, 10.66, 39.17], [1.47, 1.81, 39.17], [2.94, 0.65, 38.66], [1.48, 2.28, 37.35], [1.47, 9.97, 36.83], [2.94, 1.12, 36.84], [1.47, 11.77, 36.34], [2.95, 1.56, 35.0], [2.94, 9.27, 34.56], [1.47, 0.38, 34.5], [2.94, 11.06, 34.05], [1.47, 0.76, 32.65], [1.48, 2.56, 32.34], [2.96, 11.39, 32.16], [1.46, 10.23, 31.83], [0.0, 5.8, 48.96], [0.0, 7.59, 48.48], [4.41, 4.84, 48.42], [0.0, 3.52, 48.08], [4.41, 5.06, 46.59], [4.42, 6.86, 46.13], [0.0, 3.89, 46.17], [4.41, 2.75, 45.68], [0.0, 4.33, 44.33], [0.0, 6.13, 43.83], [4.41, 3.18, 43.83], [0.0, 7.92, 43.32], [4.42, 3.65, 42.01], [4.41, 5.44, 41.5], [0.0, 8.39, 41.5], [4.41, 7.24, 40.99], [0.01, 2.96, 39.68], [0.0, 4.76, 39.17], [4.41, 7.71, 39.17], [0.0, 6.55, 38.66], [4.42, 8.18, 37.35], [4.41, 4.07, 36.83], [0.0, 7.02, 36.84], [4.42, 5.87, 36.34], [0.0, 7.47, 35.0], [0.01, 3.37, 34.56], [4.42, 6.29, 34.51], [0.0, 5.16, 34.05], [4.42, 6.74, 32.6], [4.41, 8.56, 32.38], [5.86, 5.49, 32.16], [4.43, 4.37, 31.89], [0.0, 11.7, 48.96], [0.0, 1.69, 48.48], [4.41, 10.74, 48.42], [0.0, 9.43, 48.08], [4.41, 10.96, 46.59], [4.42, 0.95, 46.13], [0.0, 9.79, 46.17], [4.41, 8.65, 45.68], [0.0, 10.23, 44.33], [0.0, 0.23, 43.83], [4.41, 9.08, 43.83], [0.0, 2.02, 43.32], [4.42, 9.55, 42.01], [4.41, 11.35, 41.5], [0.0, 2.49, 41.5], [4.41, 1.34, 40.99], [0.01, 8.87, 39.68], [0.0, 10.66, 39.17], [4.41, 1.81, 39.17], [0.0, 0.65, 38.66], [4.42, 2.28, 37.35], [4.41, 9.97, 36.83], [0.0, 1.12, 36.84], [4.41, 11.77, 36.34], [5.88, 1.56, 35.0], [0.0, 9.27, 34.55], [4.41, 0.39, 34.51], [5.87, 11.06, 34.04], [4.4, 0.83, 32.6], [4.42, 2.66, 32.38], [5.85, 11.39, 32.15], [4.4, 10.28, 31.89]], "largest_force_eV_per_A": 0.055}, "run_times": ["structure search with the learned potential PET-MAD and D3 (248 atoms): 549 s on 16 vCPUs (Intel Xeon).", "r²SCAN+rVV10 potentials and edges of a bulk crystal in our DFT code, 2 runs (4 to 40 atoms): 5 to 16 s each on 16 vCPUs (AMD EPYC, Intel Xeon).", "HSE06 band edges of a bulk crystal in our DFT code (40 atoms): 50 s on 60 vCPUs (AMD EPYC).", "HSE06 band edges of a bulk crystal in our DFT code (4 atoms): 6 s on 16 vCPUs (AMD EPYC).", "r²SCAN+rVV10 relaxation of a slab in our DFT code, 7 runs (120 to 248 atoms): 108 to 2,271 s each on 16 vCPUs (AMD EPYC, Intel Xeon).", "r²SCAN+rVV10 single point of a slab in our DFT code, 7 runs (120 to 248 atoms): 57 to 457 s each on 16 vCPUs (AMD EPYC, Intel Xeon)."]}